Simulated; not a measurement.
{"material": "Pmmn Cu₃Al(100) on Pnma MgB₄(100)", "family": "metals on semiconductors and insulators", "design": {"substrate": "MgB4", "film": "Cu3Al", "fit": 1}, "method": "One abrupt interface between two stoichiometric slabs in vacuum, at 0 K, with the film strained to the substrate. Indices are on the axes of each space group's standard setting. Each crystal was relaxed beforehand in r²SCAN+rVV10 in VASP. The learned potential PET-MAD ranked its faces and endings, and with D3 chose the arrangement, and but for magnetic metals and some other magnets set the film's thinning and inner displacements and each slab's far face, which DFT holds as they are. r²SCAN+rVV10 in our DFT code (PAW, 480 eV, dipole correction) relaxed up to 6 Å on each side of the interface, and the same atoms of each slab alone, for up to three pairs of endings. The values are those of the pair with the highest work of separation less the cost of its two cuts, which is the potential's less what the bare slabs gain in DFT. Band edges are those of the unstrained bulk crystals in HSE06, plus any spin–orbit shift from r²SCAN in VASP, lined up by the atoms' potentials in each slab's middle, and followed to the interface along any field there.", "check_against_measurements": {"summary": "The barriers were compared with published measurements on 249 pairs, whatever face was measured and with a pair's two barriers related by its measured gap, and were 0.45 eV off for electrons and 0.53 for holes (root mean square), with the largest misses on wide gaps. Their differences between two substrates under one metal beat predicting none, though for electrons only narrowly without the gaps of over 5 eV, but those between two metals on one substrate didn't: they were 0.44 eV off against 0.38, though 70% of those measured at 0.2 eV or more had the right sign. The works were compared with those of 62 pairs, mostly from liquid drops on ceramics or glass and then raised by 28% (the median by which the solid metals' calculated surface energies exceed their liquids' measured surface tensions), and were 0.76 J/m² too high on average, most of all on nitrides, SiC and diamond, and their differences were worse than predicting none (1.04 against 0.54 J/m²). The dipole is unchecked. Where two metals' barriers were calculated to differ by 0.65 eV or more, the measured difference was typically a third of that, so a ranking of metals is the calculation's, and may not hold in real contacts. The 25 electron barriers that were calculated at 0.6 eV or less, with 1.5 eV or more for holes, were 0.5 eV too low on average. About a fifth of the library was added after this comparison: most of its magnets, ordered alloys and semimetals, every crystal of over 24 atoms, and those with Pr, Nd or a noble gas. Eleven electron barriers with those metals, seven of them Cr's, were then 0.77 eV off, or 0.43 without Cr on BN, which was 2.2 eV too low. Three more were stopped unfinished.", "properties": {"electron barrier": {"bar": "missed, with an error in a change of substrate of 0.63 eV, against a bar of 0.40 and 1.31 for predicting no change", "least_change_taken_as_resolved": "0.65 eV"}, "hole barrier": {"bar": "missed, with an error in a change of substrate of 0.80 eV, against a bar of 0.40 and 1.71 for predicting no change", "least_change_taken_as_resolved": "0.8 eV"}}, "failed": {"a barrier's change between two metals on one substrate": "an error of 0.44 eV, against a bar of 0.40 and 0.38 for predicting no change", "work of separation": "an error in a change of 1.04 J/m², against a bar of 0.45 and 0.54 for predicting no change"}}, "known_limit": "Against measurements of liquid metals on crystals with a gap, this method's works of separation did worse than predicting no change. They are those of ideal, clean faces, and can be many times the measured ones, above all on diamond, SiC and nitrides.", "warnings": ["Nothing tests how far the two crystals would react in time, or whether this interface could be grown. Other faces, endings or oxygen contents can give very different values."], "caution": "Some of these results are doubtful; see the notes after them.", "substrate": {"formula": "MgB4", "space_group": "Pnma", "lattice_lengths_A": [5.467, 4.377, 7.393], "face": "(100)", "cells_in_the_ending": 1, "outer_planes_before_relaxing": "MgB, B₂ at 0.5 Å, B at 1.0 Å, B at 1.3 Å", "on_the_relaxed_bare_face": "each element's outermost atom lies at a depth of 0.0 Å for B and 0.0 Å for Mg", "hse06_gap_eV": 0.67, "r2scan_rvv10_gap_without_spin_orbit_coupling_eV": 0.44, "spin_orbit_coupling_included": false, "bare_ionisation_energy_eV": 3.22, "bare_electron_affinity_eV": 2.54}, "film": {"formula": "Cu3Al", "space_group": "Pmmn", "lattice_lengths_A": [4.175, 5.096, 4.498], "face": "(100)", "cells_in_the_ending": 1, "outer_planes_before_relaxing": "Cu₃Al, Cu₃Al at 2.1 Å", "on_the_relaxed_bare_face": "each element's outermost atom lies at a depth of 0.0 Å for Al and 0.1 Å for Cu", "note": "The lattice lengths are the unstrained crystal's, and the bare levels the strained film's.", "bare_work_function_eV": 4.94}, "fit": "3 cells of Cu₃Al(100) on 2 of MgB₄(100), with [001] along [010], in 64.7 Å² and 232 atoms; the film is strained by −2.7% and −3.3% in the plane and +1.6% along its normal", "values": {"electron_barrier_eV": 1.06, "hole_barrier_eV": -0.39, "work_of_separation_J_per_m2": 1.71, "shortest_distance_across_A": 2.14, "interface_dipole_eV": 1.33}, "standard_errors": {"electron_barrier_eV": 0.39, "hole_barrier_eV": 0.39, "interface_dipole_eV": 0.39}, "definitions": {"electron_barrier_eV": "The substrate's conduction edge less the Fermi level.", "hole_barrier_eV": "The Fermi level less the substrate's valence edge.", "work_of_separation_J_per_m2": "The energy to part the interface into two relaxed slabs, with the film still strained.", "shortest_distance_across_A": "The shortest distance between an atom of the substrate and one of the film.", "interface_dipole_eV": "How far joining raises the film's levels against the substrate's, from where a common vacuum level puts them.", "standard_errors": "Rough allowances for tied endings, a field in a slab, charge in r²SCAN's bands or a semimetal's gap on the k-mesh. They aren't statistical, and leave out the method's own error."}, "search": ["the learned potential PET-MAD, with D3's dispersion, relaxed 32 placings, and has a work of separation of 2.16 J/m² for this one", "MgB₄ ends, before relaxing and in one cell of its face, in MgB, B₂ at 0.5 Å, B at 1.0 Å, B at 1.3 Å", "Cu₃Al ends, before relaxing and in one cell of its face, in Cu₃Al, Cu₃Al at 2.1 Å"], "other_endings": [], "bonding": "shortest distance across 2.14 Å (Cu–B, the film's atom first); contacts within 1.17 times their covalent radii and 0.7 Å of both atoms' shortest: Cu–B 20.1 per nm² at 2.14–2.42 Å, Cu–Mg 6.2 per nm² at 2.41–3.17 Å, Al–Mg 1.5 per nm² at 3.04 Å", "structure": {"cell_A": [[4.377, 0.0, 0.0], [0.0, 14.786, 0.0], [0.0, 0.0, 46.08]], "symbols": "Mg B B B B B B B B Mg Mg B B B B B B B B Mg Mg B B B B B B B B Mg Mg B B B B B B B B Mg Mg B B B B B B B B Mg Mg B B B B B B B B Mg Mg B B B B B B B B Mg Mg B B B B B B B B Mg Mg B B B B B B B B Mg Mg B B B B B B B B Mg Mg B B B B B B B B Mg Mg B B B B B B B B Mg Mg B B B B B B B B Mg Mg B B B B B B B B Mg Mg B B B B B B B B Mg Mg B B B B B B B B Mg Cu Cu Cu Al Cu Cu Cu Al Cu Cu Cu Al Cu Cu Cu Al Cu Cu Cu Al Cu Cu Cu Al Cu Cu Cu Al Cu Cu Cu Al Cu Cu Cu Al Cu Cu Cu Al Cu Cu Cu Al Cu Cu Cu Al Cu Cu Cu Al Cu Cu Cu Al Cu Cu Cu Al Cu Cu Cu Al Cu Cu Cu Al Cu Cu Cu Al", "substrate_atoms": 160, "positions_from_the_learned_potential_A": [[1.1, 6.39, 6.52], [1.09, 2.84, 6.52], [0.28, 4.25, 6.55], [1.9, 4.25, 6.55], [1.09, 1.24, 7.01], [3.28, 5.04, 6.99], [4.12, 0.55, 7.77], [2.45, 0.55, 7.77], [3.28, 6.38, 8.06], [3.28, 2.72, 7.74], [1.1, 4.65, 8.82], [1.09, 1.08, 8.84], [0.25, 6.91, 9.15], [1.93, 6.91, 9.15], [1.09, 2.53, 9.71], [3.28, 6.22, 9.92], [4.12, 3.22, 10.43], [2.45, 3.23, 10.43], [3.28, 4.79, 10.89], [3.28, 1.03, 10.93], [1.09, 6.37, 11.42], [1.09, 2.6, 11.46], [0.25, 4.16, 11.91], [1.93, 4.16, 11.91], [1.09, 1.13, 12.38], [3.28, 4.82, 12.7], [4.12, 0.46, 13.18], [2.44, 0.46, 13.18], [3.28, 6.3, 13.62], [3.28, 2.67, 13.67], [1.09, 4.72, 14.15], [1.09, 1.09, 14.19], [0.25, 6.93, 14.64], [1.93, 6.93, 14.64], [1.09, 2.57, 15.12], [3.28, 6.27, 15.44], [4.12, 3.23, 15.91], [2.44, 3.23, 15.91], [3.28, 4.79, 16.36], [3.28, 1.03, 16.4], [1.09, 6.37, 16.89], [1.09, 2.6, 16.93], [0.25, 4.16, 17.37], [1.93, 4.16, 17.37], [1.09, 1.13, 17.85], [3.28, 4.82, 18.17], [4.12, 0.46, 18.65], [2.44, 0.46, 18.65], [3.28, 6.3, 19.09], [3.28, 2.67, 19.13], [1.09, 4.72, 19.62], [1.09, 1.09, 19.66], [0.25, 6.93, 20.11], [1.93, 6.93, 20.11], [1.09, 2.57, 20.58], [3.28, 6.27, 20.9], [4.12, 3.23, 21.38], [2.44, 3.23, 21.38], [3.28, 4.79, 21.82], [3.28, 1.03, 21.87], [1.1, 6.39, 22.43], [1.09, 2.63, 22.42], [0.26, 4.17, 22.85], [1.93, 4.17, 22.85], [1.09, 1.18, 23.35], [3.28, 4.85, 23.6], [4.12, 0.49, 24.12], [2.44, 0.49, 24.12], [3.28, 6.32, 24.46], [3.28, 2.73, 24.52], [1.09, 4.69, 25.36], [1.09, 1.04, 25.2], [0.26, 6.85, 25.5], [1.92, 6.86, 25.51], [1.1, 2.43, 26.23], [3.28, 6.2, 26.3], [4.13, 3.22, 26.85], [2.45, 3.22, 26.83], [3.3, 4.71, 27.07], [3.29, 1.02, 26.8], [1.1, 13.79, 6.52], [1.09, 10.24, 6.52], [0.28, 11.64, 6.55], [1.9, 11.64, 6.55], [1.09, 8.63, 7.01], [3.28, 12.44, 6.99], [4.12, 7.94, 7.77], [2.45, 7.94, 7.77], [3.28, 13.78, 8.06], [3.28, 10.11, 7.74], [1.1, 12.04, 8.82], [1.09, 8.48, 8.84], [0.25, 14.3, 9.15], [1.93, 14.3, 9.15], [1.09, 9.92, 9.71], [3.28, 13.62, 9.92], [4.12, 10.62, 10.43], [2.45, 10.62, 10.43], [3.28, 12.18, 10.89], [3.28, 8.42, 10.93], [1.09, 13.76, 11.42], [1.09, 10.0, 11.46], [0.25, 11.55, 11.91], [1.93, 11.55, 11.91], [1.09, 8.52, 12.38], [3.28, 12.22, 12.7], [4.12, 7.86, 13.18], [2.44, 7.86, 13.18], [3.28, 13.69, 13.62], [3.28, 10.06, 13.67], [1.09, 12.12, 14.15], [1.09, 8.49, 14.19], [0.25, 14.32, 14.64], [1.93, 14.32, 14.64], [1.09, 9.96, 15.12], [3.28, 13.66, 15.44], [4.12, 10.63, 15.91], [2.44, 10.63, 15.91], [3.28, 12.18, 16.36], [3.28, 8.42, 16.4], [1.09, 13.76, 16.89], [1.09, 10.0, 16.93], [0.25, 11.55, 17.37], [1.93, 11.55, 17.37], [1.09, 8.52, 17.85], [3.28, 12.22, 18.17], [4.12, 7.86, 18.65], [2.44, 7.86, 18.65], [3.28, 13.69, 19.09], [3.28, 10.06, 19.13], [1.09, 12.12, 19.62], [1.09, 8.49, 19.66], [0.25, 14.32, 20.11], [1.93, 14.32, 20.11], [1.09, 9.96, 20.58], [3.28, 13.66, 20.9], [4.12, 10.63, 21.38], [2.44, 10.63, 21.38], [3.28, 12.18, 21.82], [3.28, 8.42, 21.87], [1.1, 13.77, 22.44], [1.09, 10.02, 22.43], [0.26, 11.57, 22.86], [1.93, 11.56, 22.86], [1.09, 8.58, 23.37], [3.28, 12.25, 23.6], [4.12, 7.88, 24.13], [2.44, 7.88, 24.13], [3.28, 13.71, 24.45], [3.27, 10.13, 24.51], [1.08, 12.1, 25.45], [1.09, 8.42, 25.22], [0.26, 14.26, 25.5], [1.92, 14.26, 25.49], [1.09, 9.82, 26.25], [3.28, 13.6, 26.3], [4.1, 10.6, 26.81], [2.45, 10.61, 26.81], [3.29, 12.1, 27.06], [3.29, 8.39, 26.8], [3.98, 4.82, 39.45], [1.79, 1.12, 39.45], [1.79, 3.59, 39.45], [3.99, 2.35, 39.56], [1.02, 2.35, 37.33], [3.22, 1.13, 37.33], [3.22, 3.58, 37.33], [1.03, 4.82, 37.34], [3.97, 4.82, 35.23], [1.79, 1.12, 35.23], [1.79, 3.59, 35.23], [3.97, 2.35, 35.23], [1.03, 2.37, 33.14], [3.22, 1.13, 33.15], [3.2, 3.59, 33.12], [1.02, 4.81, 33.06], [4.0, 4.83, 30.92], [1.75, 1.12, 31.11], [1.79, 3.57, 30.9], [4.0, 2.38, 31.06], [1.06, 2.28, 28.45], [3.18, 1.11, 29.21], [3.25, 3.55, 28.89], [1.04, 4.79, 28.71], [3.98, 14.67, 39.45], [1.79, 10.97, 39.45], [1.79, 13.44, 39.45], [3.99, 12.21, 39.56], [1.02, 12.21, 37.33], [3.22, 10.99, 37.33], [3.22, 13.43, 37.33], [1.03, 14.67, 37.34], [3.97, 14.67, 35.23], [1.79, 10.98, 35.23], [1.79, 13.44, 35.23], [3.97, 12.21, 35.23], [1.03, 12.2, 33.07], [3.21, 10.99, 33.12], [3.21, 13.43, 33.13], [1.05, 14.66, 33.15], [3.98, 14.65, 31.11], [1.81, 10.97, 30.91], [1.82, 13.44, 30.96], [3.99, 12.23, 30.94], [1.03, 12.22, 28.77], [3.24, 10.97, 28.86], [3.2, 13.51, 28.65], [0.99, 14.69, 28.98], [3.98, 9.74, 39.45], [1.79, 6.05, 39.45], [1.79, 8.52, 39.45], [3.99, 7.28, 39.56], [1.02, 7.28, 37.33], [3.22, 6.06, 37.33], [3.22, 8.5, 37.33], [1.03, 9.75, 37.34], [3.97, 9.75, 35.23], [1.79, 6.05, 35.23], [1.79, 8.52, 35.23], [3.97, 7.28, 35.23], [1.04, 7.27, 33.15], [3.21, 6.04, 33.12], [3.23, 8.51, 33.14], [1.04, 9.76, 33.14], [4.0, 9.79, 31.06], [1.82, 6.03, 30.93], [1.75, 8.51, 31.1], [3.98, 7.25, 31.1], [1.01, 7.29, 28.95], [3.21, 6.13, 28.65], [3.21, 8.51, 29.22], [1.05, 9.69, 28.63]], "relaxed_positions_A": [[1.1, 6.39, 6.52], [1.09, 2.84, 6.52], [0.28, 4.25, 6.55], [1.9, 4.25, 6.55], [1.09, 1.24, 7.01], [3.28, 5.04, 6.99], [4.12, 0.55, 7.77], [2.45, 0.55, 7.77], [3.28, 6.38, 8.06], [3.28, 2.72, 7.74], [1.1, 4.65, 8.82], [1.09, 1.08, 8.84], [0.25, 6.91, 9.15], [1.93, 6.91, 9.15], [1.09, 2.53, 9.71], [3.28, 6.22, 9.92], [4.12, 3.22, 10.43], [2.45, 3.23, 10.43], [3.28, 4.79, 10.89], [3.28, 1.03, 10.93], [1.09, 6.37, 11.42], [1.09, 2.6, 11.46], [0.25, 4.16, 11.91], [1.93, 4.16, 11.91], [1.09, 1.13, 12.38], [3.28, 4.82, 12.7], [4.12, 0.46, 13.18], [2.44, 0.46, 13.18], [3.28, 6.3, 13.62], [3.28, 2.67, 13.67], [1.09, 4.72, 14.15], [1.09, 1.09, 14.19], [0.25, 6.93, 14.64], [1.93, 6.93, 14.64], [1.09, 2.57, 15.12], [3.28, 6.27, 15.44], [4.12, 3.23, 15.91], [2.44, 3.23, 15.91], [3.28, 4.79, 16.36], [3.28, 1.03, 16.4], [1.09, 6.37, 16.89], [1.09, 2.6, 16.93], [0.25, 4.16, 17.37], [1.93, 4.16, 17.37], [1.09, 1.13, 17.85], [3.28, 4.82, 18.17], [4.12, 0.46, 18.65], [2.44, 0.46, 18.65], [3.28, 6.3, 19.09], [3.28, 2.67, 19.13], [1.09, 4.72, 19.62], [1.09, 1.09, 19.66], [0.25, 6.93, 20.11], [1.93, 6.93, 20.11], [1.09, 2.57, 20.58], [3.28, 6.27, 20.9], [4.12, 3.23, 21.38], [2.44, 3.23, 21.38], [3.28, 4.79, 21.82], [3.28, 1.03, 21.87], [1.09, 6.36, 22.45], [1.09, 2.63, 22.4], [0.26, 4.17, 22.84], [1.93, 4.17, 22.84], [1.09, 1.19, 23.34], [3.28, 4.84, 23.61], [4.13, 0.49, 24.11], [2.44, 0.49, 24.11], [3.28, 6.32, 24.44], [3.29, 2.73, 24.53], [1.1, 4.72, 25.44], [1.09, 1.06, 25.17], [0.26, 6.87, 25.47], [1.93, 6.87, 25.48], [1.1, 2.44, 26.21], [3.28, 6.21, 26.28], [4.12, 3.22, 26.83], [2.46, 3.21, 26.81], [3.29, 4.7, 27.04], [3.28, 1.02, 26.86], [1.1, 13.79, 6.52], [1.09, 10.24, 6.52], [0.28, 11.64, 6.55], [1.9, 11.64, 6.55], [1.09, 8.63, 7.01], [3.28, 12.44, 6.99], [4.12, 7.94, 7.77], [2.45, 7.94, 7.77], [3.28, 13.78, 8.06], [3.28, 10.11, 7.74], [1.1, 12.04, 8.82], [1.09, 8.48, 8.84], [0.25, 14.3, 9.15], [1.93, 14.3, 9.15], [1.09, 9.92, 9.71], [3.28, 13.62, 9.92], [4.12, 10.62, 10.43], [2.45, 10.62, 10.43], [3.28, 12.18, 10.89], [3.28, 8.42, 10.93], [1.09, 13.76, 11.42], [1.09, 10.0, 11.46], [0.25, 11.55, 11.91], [1.93, 11.55, 11.91], [1.09, 8.52, 12.38], [3.28, 12.22, 12.7], [4.12, 7.86, 13.18], [2.44, 7.86, 13.18], [3.28, 13.69, 13.62], [3.28, 10.06, 13.67], [1.09, 12.12, 14.15], [1.09, 8.49, 14.19], [0.25, 14.32, 14.64], [1.93, 14.32, 14.64], [1.09, 9.96, 15.12], [3.28, 13.66, 15.44], [4.12, 10.63, 15.91], [2.44, 10.63, 15.91], [3.28, 12.18, 16.36], [3.28, 8.42, 16.4], [1.09, 13.76, 16.89], [1.09, 10.0, 16.93], [0.25, 11.55, 17.37], [1.93, 11.55, 17.37], [1.09, 8.52, 17.85], [3.28, 12.22, 18.17], [4.12, 7.86, 18.65], [2.44, 7.86, 18.65], [3.28, 13.69, 19.09], [3.28, 10.06, 19.13], [1.09, 12.12, 19.62], [1.09, 8.49, 19.66], [0.25, 14.32, 20.11], [1.93, 14.32, 20.11], [1.09, 9.96, 20.58], [3.28, 13.66, 20.9], [4.12, 10.63, 21.38], [2.44, 10.63, 21.38], [3.28, 12.18, 21.82], [3.28, 8.42, 21.87], [1.09, 13.75, 22.46], [1.09, 10.02, 22.4], [0.26, 11.57, 22.84], [1.93, 11.57, 22.84], [1.09, 8.58, 23.34], [3.28, 12.24, 23.6], [4.13, 7.88, 24.1], [2.44, 7.88, 24.1], [3.28, 13.71, 24.44], [3.28, 10.13, 24.52], [1.1, 12.14, 25.62], [1.09, 8.44, 25.17], [0.26, 14.28, 25.48], [1.93, 14.27, 25.48], [1.1, 9.81, 26.23], [3.28, 13.6, 26.28], [4.1, 10.57, 26.8], [2.47, 10.56, 26.8], [3.3, 12.07, 27.04], [3.3, 8.38, 26.86], [3.98, 4.8, 39.53], [1.79, 1.1, 39.53], [1.79, 3.57, 39.54], [3.98, 2.34, 39.64], [1.02, 2.34, 37.42], [3.21, 1.12, 37.42], [3.21, 3.56, 37.42], [1.03, 4.8, 37.42], [3.97, 4.8, 35.32], [1.79, 1.11, 35.31], [1.79, 3.57, 35.32], [3.97, 2.34, 35.31], [1.04, 2.36, 33.2], [3.22, 1.13, 33.22], [3.19, 3.58, 33.15], [1.01, 4.81, 33.12], [4.01, 4.81, 30.91], [1.77, 1.1, 31.19], [1.81, 3.54, 30.91], [4.03, 2.37, 31.08], [1.04, 2.25, 28.45], [3.14, 1.08, 29.26], [3.23, 3.52, 28.89], [1.04, 4.77, 28.68], [3.98, 14.66, 39.53], [1.79, 10.96, 39.53], [1.79, 13.43, 39.54], [3.98, 12.2, 39.64], [1.02, 12.2, 37.42], [3.21, 10.97, 37.42], [3.21, 13.42, 37.42], [1.03, 14.66, 37.42], [3.97, 14.66, 35.32], [1.79, 10.96, 35.31], [1.79, 13.43, 35.32], [3.97, 12.2, 35.31], [1.04, 12.19, 33.12], [3.21, 10.98, 33.17], [3.21, 13.41, 33.19], [1.04, 14.65, 33.23], [3.99, 14.64, 31.19], [1.82, 10.94, 30.94], [1.84, 13.42, 31.0], [4.01, 12.22, 30.94], [1.01, 12.18, 28.78], [3.22, 10.95, 28.86], [3.17, 13.48, 28.67], [0.96, 14.68, 29.03], [3.98, 9.73, 39.53], [1.79, 6.03, 39.53], [1.79, 8.5, 39.54], [3.98, 7.27, 39.64], [1.02, 7.27, 37.42], [3.21, 6.04, 37.42], [3.21, 8.49, 37.42], [1.03, 9.73, 37.42], [3.97, 9.73, 35.32], [1.79, 6.03, 35.31], [1.79, 8.5, 35.32], [3.97, 7.27, 35.31], [1.05, 7.26, 33.23], [3.2, 6.02, 33.19], [3.23, 8.5, 33.21], [1.03, 9.75, 33.22], [4.01, 9.78, 31.1], [1.84, 6.0, 30.97], [1.77, 8.49, 31.17], [4.0, 7.22, 31.17], [1.0, 7.27, 29.03], [3.2, 6.11, 28.69], [3.2, 8.49, 29.28], [1.04, 9.66, 28.62]], "largest_force_eV_per_A": 0.045}, "notes_on_the_results": {"warnings": ["Alone, the slab of MgB₄ has states deep in its gap, as a face that isn't fully reconstructed does. Its bare levels, the dipole and the work may therefore be far from a real surface's, and so may the line-up where the crystals hardly bond.", "The Fermi level has reached r²SCAN's own valence band, whose carriers hold it back, so the barriers are less sure. The edges are read just behind the relaxed atoms.", "A negative barrier's size isn't reliable, since the edges were corrected after the charge had settled, and the k-mesh misses the band's extremum. It means that there is little or no barrier, and that the other is about the gap.", "Alone, the slab of MgB₄ has rearranged, moving an atom of Mg by 1.4 Å. Its bare levels are that slab's, and the work is measured against it."]}, "run_times": ["structure search with the learned potential PET-MAD and D3 (232 atoms): 362 s on 16 vCPUs (Intel Xeon).", "r²SCAN+rVV10 potentials and edges of a bulk crystal in our DFT code (20 atoms): 4 s on 16 vCPUs (AMD EPYC).", "HSE06 band edges of a bulk crystal in our DFT code (20 atoms): 6 s on 16 vCPUs (AMD EPYC).", "r²SCAN+rVV10 relaxation of a slab in our DFT code, 3 runs (72 to 232 atoms): 76 to 709 s each on 16 vCPUs (AMD EPYC).", "r²SCAN+rVV10 single point of a slab in our DFT code, 3 runs (72 to 232 atoms): 65 to 494 s each on 16 vCPUs (AMD EPYC)."]}